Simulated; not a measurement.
{"formula": "FrNb(AsO4)2", "space_group": "C2/m", "property": "band gap", "method": {"name": "HSE06, without phonons or spin–orbit coupling, but for the values that name the coupling", "program": "dft"}, "notes": ["The change that spin–orbit coupling makes to the gap is from HSE06 made self-consistent with it.", "Coordinates of k are in the reciprocal axes of the conventional cell.", "The remaining notes are on the crystal's structure and ground state.", "Nearly all the compounds of Fr from which the hull is built are copies of like elements' compounds, so a missing competing phase is likelier than usual."], "values": {"band_gap_eV": 4.23, "gap_type": "direct", "valence_top_at": "zone-boundary point k = (1, 0, −0.5)", "conduction_bottom_at": "zone-boundary point k = (1, 0, −0.5)", "least_direct_gap_eV": 4.23, "band_gap_with_spin_orbit_eV": 4.18, "least_direct_gap_with_spin_orbit_eV": 4.18}, "structure": {"cell": {"a": 8.841, "b": 5.482, "c": 9.164, "beta": 94.56}, "sites": [["Fr", "2a", 0, 0, 0], ["Nb", "2c", 0, 0, 0.5], ["As", "4i", 0.3649, 0, 0.6886], ["O", "4i", 0.2168, 0, 0.5571], ["O", "4i", 0.3189, 0, 0.857], ["O", "8j", 0.0278, 0.2531, 0.3502]], "relaxed_in": "r²SCAN", "starting_structure": "a guess, made by putting other elements into another crystal's structure, with its cell estimated from like compounds, by learned potentials and a fit to DFT's volumes"}, "ground_state": {"method": "r²SCAN", "program": "dft", "energy_above_hull_meV_per_atom": 0, "band_gap_eV": 3.12, "band_gap_with_spin_orbit_eV": 3.09, "magnetic_order": "none"}, "notes_on_the_results": {"on_the_method": {"known_error": "In our tests on 35 oxides of early transition metals to which it gave over 4 eV, HSE06's gap was always wider than the measured one, mostly an edge of absorption, by 1.0 eV on average."}}, "run_times": {"this_property": ["HSE06 single point with band energies, 2 runs (12 atoms): 8 s (18 k-points, bands at 1 k-point) and 12 s (30 k-points, bands at 4 k-points) on 16 vCPUs (AMD EPYC).", "HSE06+SOC single point with band energies (12 atoms, 18 k-points, bands at 1 k-point): 2.6 min on 32 vCPUs (AMD EPYC).", "Together these used 87 vCPU-minutes."]}}